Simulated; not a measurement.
{"title": "Ordered monolayers of R–COOH (R = undecyl) on bare monoclinic HfO₂(001)", "method": "Plane-wave PAW DFT in VASP 6.6.1, at 0 K with no vibrations. rev-vdW-DF2 relaxed the structures, and r²SCAN+rVV10, optB88-vdW and BEEF-vdW are single points on those. The three vdW-DFs use VASP's recommended PAW datasets at 500 eV, and r²SCAN+rVV10 harder ones at 600 eV. The single points have real-space projectors, a dipole correction and on a metal a finer mesh of k-points than the relaxations. Smearing is Gaussian, of 0.15 eV on a metal and otherwise 0.03, and energies are extrapolated to none. At each density, rigid molecules with extended chains were packed from random starts, the learned potential PET-MAD-S with D3 relaxed and varied the best of those, and DFT relaxed the lowest few. The free molecule is the lowest of up to four conformers, with its chain extended. A second search on the potential began from the lowest arrangements of the heads and their protons that it had found with ethyl tails.", "known_errors": "This kind of calculation missed our marks against measured monolayers, each of which was compared at its measured density, or else at the one with the lowest energy per molecule. For 33 layers the change of work function was off by 0.5 to 0.6 eV (69 to 87%, by the functional), mostly too negative, which is about as poor as guessing one value. Only 8 of those were measured from a clean face, and there rev-vdW-DF2 was off by 0.4 eV (56%). The tilts of 22 were off by 23° (109%), mostly too large. The thicknesses of 13 were off by 18%, and the densities of 18 by 19%, both mostly too small. The energies are unchecked. A second, harder search of 55 random layers found a packing over 0.1 eV lower for 3 of them, by up to 0.3 eV (16%). It moved their changes of work function, which depend strongly on the packing, by about 0.14 eV (12%) on average, and by up to 1.6 eV. Finer k-points moved 16 layers' energies by at most 0.02 eV (0.3% on average). The layer is a perfect crystal with at most three molecules in its cell, on a flat face. So small a cell can space the heads unevenly, which overstates a layer's crowding. A real layer has disordered chains, domains and pinholes, and may rebuild the face, as thiolates do on Cu, Ag and Au by binding adatoms. The search started from the stated form of the head, with acidic protons free to move, so another form may be lower. No barrier to forming the layer, or to its falling apart, was calculated. The energies leave out the entropy that a gas loses on binding, and any solvent, so they don't by themselves say which density forms. ", "face": {"name": "bare monoclinic HfO₂(001)", "made": "The slab was cut from the bulk crystal, with 4 trilayers, of which the lowest is held. Its back is bare and relaxed. It keeps the lattice constants of r²SCAN+rVV10, and was relaxed again in each layer's own cell.", "reference": "In some cells the clean face takes another form, which in rev-vdW-DF2 lowers its energy by 0.26 eV per nm², and changes its work function by +0.32 eV. The energies and changes of work function all count from that form, whose gain per area and vacuum level are from runs in one such cell."}, "molecule": {"formula": "C₁₂H₂₄O₂", "smiles": "OC(=O)CCCCCCCCCCC", "R": "undecyl"}, "equation": "R–COOH → RCOO* + H*", "notation": "* marks what is on the face, and a negative energy is downhill from the clean face and the gas. The H* is on one of the face's anions. A tilt is from the face's normal, and the thickness runs from the clean face's highest atom to each molecule's highest, both other than H, and is averaged over the cell's molecules. The change of work function is that of the vacuum level over the face, against that under the slab. It leaves out band bending.", "layers": [{"molecules_per_nm²": 3.79, "area_per_molecule_Å²": 26.4, "molecules_in_the_cell": 1, "k_points": "3×3", "energy_of_the_equation_per_molecule_eV": {"rev-vdW-DF2": -3.18, "r²SCAN+rVV10": -3.45, "optB88-vdW": -3.69, "BEEF-vdW": -2.42}, "energy_per_area_in_rev-vdW-DF2_eV_per_nm²": -12.0, "change_of_work_function_eV": {"rev-vdW-DF2": -2.06, "r²SCAN+rVV10": -2.11, "optB88-vdW": -2.07, "BEEF-vdW": -2.02}, "tilt_of_each_tail_degrees": [49], "thickness_Å": 10.9, "gauche_bonds_within_the_cell's_tails": 0, "each_molecule's_bonds_to_the_face_Å": ["O–Hf 2.22, O–Hf 2.32, O–Hf 2.48"], "packings_relaxed_with_the_potential": 234, "DFT's_other_packings_above_it_eV_per_molecule": [0.03, 0.06], "notes_on_the_results": {"doubts": ["One of the face's O has moved by 0.8 Å under the layer, and the values include that change of the face."]}}, {"molecules_per_nm²": 2.53, "area_per_molecule_Å²": 39.6, "molecules_in_the_cell": 2, "k_points": "2×3", "energy_of_the_equation_per_molecule_eV": {"rev-vdW-DF2": -3.23, "r²SCAN+rVV10": -3.54, "optB88-vdW": -3.71, "BEEF-vdW": -2.68}, "energy_per_area_in_rev-vdW-DF2_eV_per_nm²": -8.2, "change_of_work_function_eV": {"rev-vdW-DF2": -2.06, "r²SCAN+rVV10": -2.09, "optB88-vdW": -2.06, "BEEF-vdW": -2.01}, "tilt_of_each_tail_degrees": [63, 65], "thickness_Å": 8.1, "gauche_bonds_within_the_cell's_tails": 0, "each_molecule's_bonds_to_the_face_Å": ["O–Hf 2.10, O–Hf 2.30", "O–Hf 2.07, O–Hf 2.25"], "packings_relaxed_with_the_potential": 433, "DFT's_other_packings_above_it_eV_per_molecule": [0.07, 0.08, 0.11, 0.28], "notes_on_the_results": {"doubts": ["One of the face's O has moved by 2.1 Å under the layer, and the values include that change of the face."]}}], "between_the_densities": {"molecules_per_nm²_with_the_lowest_energy_per_molecule": {"rev-vdW-DF2": 2.53, "r²SCAN+rVV10": 2.53, "optB88-vdW": 2.53, "BEEF-vdW": 2.53}, "one_density_is_within_0.05_eV_of_the_lowest_in_every_method": true, "energy_of_each_added_molecule_eV": {"from 2.53 to 3.79 per nm²": {"rev-vdW-DF2": -3.1, "r²SCAN+rVV10": -3.3, "optB88-vdW": -3.6, "BEEF-vdW": -1.9}}, "note": "An added molecule's energy is a small difference between two layers, which magnifies their errors several times."}, "structure_of_one_layer": {"molecules_per_nm²": 3.79, "cell_Å": [[5.089, 0.0, 0.0], [0.0, 5.184, 0.0], [0.0, 0.0, 48.0]], "atoms_Å": ["O 4.04 3.69 1.00 held", "O 1.29 1.03 1.26 held", "Hf 2.81 4.95 1.89 held", "Hf 0.11 2.40 2.10 held", "O 1.55 3.67 2.67 held", "O 3.63 1.30 3.00 held", "O 3.94 3.97 3.57", "O 0.87 1.61 4.00", "Hf 2.48 2.81 4.46", "Hf 4.75 0.22 4.83", "O 1.25 4.19 5.28", "O 3.18 1.30 5.75", "O 3.61 3.85 6.16", "O 0.43 0.95 6.69", "Hf 2.07 4.96 7.10", "Hf 4.31 2.37 7.47", "O 0.87 3.53 7.91", "O 2.76 1.31 8.38", "O 3.19 3.96 8.78", "O -0.00 1.58 9.33", "Hf 1.64 2.73 9.74", "Hf 3.96 0.16 10.13", "O 0.49 4.19 10.57", "O 2.14 0.94 10.88", "O 4.37 1.53 11.96", "C 3.88 2.68 12.16", "O 3.13 3.32 11.29", "C 4.17 3.42 13.44", "C 2.93 4.15 13.99", "C 3.26 5.06 15.18", "C 2.03 5.81 15.68", "C 2.32 6.76 16.84", "C 1.08 7.50 17.34", "C 1.36 8.45 18.50", "C 0.11 9.17 19.00", "C 0.37 10.12 20.17", "C -0.89 10.83 20.66", "C -0.64 11.77 21.84", "H 4.95 4.17 13.19", "H 4.60 2.72 14.17", "H 2.17 3.40 14.29", "H 2.48 4.76 13.19", "H 3.69 4.47 16.00", "H 4.04 5.78 14.87", "H 1.59 6.38 14.83", "H 1.25 5.08 15.99", "H 3.09 7.49 16.53", "H 2.77 6.18 17.67", "H 0.63 8.07 16.51", "H 0.31 6.76 17.65", "H 1.82 7.88 19.34", "H 2.12 9.19 18.20", "H -0.65 8.42 19.30", "H -0.34 9.74 18.16", "H 1.12 10.88 19.87", "H 0.83 9.57 21.01", "H -1.64 10.07 20.95", "H -1.34 11.39 19.82", "H 0.11 12.54 21.57", "H -1.55 12.30 22.15", "H -0.25 11.22 22.71", "H 1.44 0.20 10.86"]}, "run_times": ["rev-vdW-DF2 relaxation of a molecule in VASP, with the learned potential PET-MAD-S choosing the steps, 2 runs (38 atoms): 547 to 549 s each on 32 vCPUs (AMD EPYC).", "single points of a molecule in VASP, in rev-vdW-DF2, optB88-vdW, BEEF-vdW (38 atoms): 533 s on 32 vCPUs (AMD EPYC).", "single points of a molecule in VASP, in r²SCAN+rVV10 (38 atoms): 637 s on 32 vCPUs (AMD EPYC).", "search over packings with the learned potential PET-MAD-S and D3, 6 runs (35 to 62 atoms): 197 to 579 s each on 16 vCPUs (AMD EPYC, Intel Xeon).", "rev-vdW-DF2 relaxation in VASP, with the learned potential PET-MAD-S choosing the steps, 10 runs (62 to 148 atoms): 259 to 2,695 s each on 32 vCPUs (AMD EPYC).", "rev-vdW-DF2 relaxation in VASP, with the learned potential PET-MAD-S choosing the steps, 2 runs (24 atoms): 178 to 448 s each on 16 vCPUs (AMD EPYC).", "single points in VASP, in rev-vdW-DF2, optB88-vdW, BEEF-vdW, 3 runs (62 to 148 atoms): 277 to 1,178 s each on 32 vCPUs (AMD EPYC).", "single points in VASP, in r²SCAN+rVV10, 4 runs (24 to 148 atoms): 299 to 3,369 s each on 32 vCPUs (AMD EPYC).", "single points in VASP, in rev-vdW-DF2, with spin, 2 runs (62 to 148 atoms): 256 to 1,635 s each on 32 vCPUs (AMD EPYC).", "single points in VASP, in rev-vdW-DF2, optB88-vdW, BEEF-vdW (24 atoms): 341 s on 16 vCPUs (AMD EPYC).", "search over packings with the learned potential PET-MAD-S and D3, 7 runs (94 to 148 atoms): 722 to 1,866 s each on 32 vCPUs (AMD EPYC, Intel Xeon)."]}